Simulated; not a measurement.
{"material": "R-3m Ge₄As₂Te₇(0001) on P-3m1 Pd₃P₂S₈(0001)", "family": "junctions of semiconductors and insulators", "design": {"substrate": "Pd3P2S8", "film": "Ge4As2Te7", "fit": 1}, "method": "One abrupt interface between two stoichiometric slabs in vacuum, at 0 K, with the film strained to the substrate. Indices are on the axes of each space group's standard setting. Each crystal was relaxed beforehand in r²SCAN+rVV10 in VASP. The learned potential PET-MAD ranked its faces and endings, and with D3 chose the arrangement, and but for magnetic metals and some other magnets set the film's thinning and inner displacements and each slab's far face, which DFT holds as they are. r²SCAN+rVV10 in our DFT code (PAW, 480 eV, dipole correction) relaxed up to 6 Å on each side of the interface, and the same atoms of each slab alone, for up to three pairs of endings. The values are those of the pair with the highest work of separation less the cost of its two cuts, which is the potential's less what the bare slabs gain in DFT. Band edges are those of the unstrained bulk crystals in HSE06, plus any spin–orbit shift, lined up by the atoms' potentials in each slab's middle, and followed to the interface along any field there. The spin–orbit shifts of Ge₄As₂Te₇ are HSE06's own, on that build. They're how far the whole zone's edges move, against the mean potential, when the coupling is turned on. The spin–orbit shifts of Pd₃P₂S₈ are from r²SCAN in VASP.", "check_against_measurements": {"summary": "The valence offsets were compared with published measurements on 103 pairs, whatever face was measured, and the conduction offsets on 40, many of them derived from measured gaps. They were 0.91 and 0.93 eV off (root mean square). Half of the valence offsets were within 0.38 eV, but 19 missed by over 1 eV, and the worst by 3.9 eV. Sorted afterwards, those with a face that is said to be made neutral by a partly filled plane, or with a warning of a field, did no better than predicting no change, and those with a gap of over 6 eV were about 1.2 eV off. The work and the dipole are unchecked. About a fifth of the library was added after this comparison: most of its magnets, ordered alloys and semimetals, every crystal of over 24 atoms, and those with Pr, Nd or a noble gas.", "properties": {"valence offset": {"bar": "missed, with a mean error in a change of 0.92 eV, against a bar of 0.35 and 1.76 for predicting no change", "least_change_taken_as_resolved": "0.95 eV"}, "conduction offset": {"bar": "missed, with a mean error in a change of 0.70 eV, against a bar of 0.35 and 1.42 for predicting no change", "least_change_taken_as_resolved": "0.95 eV"}}}, "known_limit": "Our DFT code often warns that a k-mesh, which is shifted off Γ, lacks the crystal's symmetry. For 107 bulk crystals with that warning, the HSE06 gaps were within 0.1 eV of VASP's. Its effect on the slabs is untested.", "warnings": ["Nothing tests how far the two crystals would react in time, or whether this interface could be grown. Other faces, endings or oxygen contents can give very different values."], "caution": "Some of these results are doubtful; see the notes after them.", "substrate": {"formula": "Pd3P2S8", "space_group": "P-3m1", "lattice_lengths_A": [6.863, 6.863, 7.261], "face": "(0001)", "cells_in_the_ending": 1, "outer_planes_before_relaxing": "S, P at 1.9 Å, S₃ at 3.0 Å", "on_the_relaxed_bare_face": "each element's outermost atom lies at a depth of 0.0 Å for S, 1.9 Å for P and 4.3 Å for Pd", "hse06_gap_eV": 2.52, "r2scan_rvv10_gap_without_spin_orbit_coupling_eV": 1.69, "spin_orbit_coupling_included": true, "bare_ionisation_energy_eV": 7.01, "bare_electron_affinity_eV": 4.49}, "film": {"formula": "Ge4As2Te7", "space_group": "R-3m", "lattice_lengths_A": [4.142, 4.142, 70.963], "face": "(0001)", "cells_in_the_ending": 1, "outer_planes_before_relaxing": "Te, As at 1.5 Å", "on_the_relaxed_bare_face": "each element's outermost atom lies at a depth of 0.0 Å for Te, 1.6 Å for As and 5.2 Å for Ge", "note": "The lattice lengths are the unstrained crystal's, and the bare levels the strained film's.", "hse06_gap_eV": 0.12, "r2scan_rvv10_gap_without_spin_orbit_coupling_eV": 0.11, "spin_orbit_coupling_included": true, "bare_ionisation_energy_eV": 4.23, "bare_electron_affinity_eV": 4.11}, "fit": "3 cells of Ge₄As₂Te₇(0001) on 1 of Pd₃P₂S₈(0001), with [1-100] along [11-20], in 40.8 Å² and 78 atoms; the film is strained by −4.3% and −4.3% in the plane and +4.6% along its normal", "values": {"valence_offset_eV": 1.98, "conduction_offset_eV": -0.42, "work_of_separation_J_per_m2": 0.13, "shortest_distance_across_A": 3.64, "interface_dipole_eV": -0.78, "alignment": "straddling (type I), with the lower conduction edge in Ge₄As₂Te₇ and the higher valence edge in Ge₄As₂Te₇"}, "standard_errors": {}, "definitions": {"valence_offset_eV": "The film's valence edge less the substrate's.", "conduction_offset_eV": "The film's conduction edge less the substrate's.", "work_of_separation_J_per_m2": "The energy to part the interface into two relaxed slabs, with the film still strained.", "shortest_distance_across_A": "The shortest distance between an atom of the substrate and one of the film.", "interface_dipole_eV": "How far joining raises the film's levels against the substrate's, from where a common vacuum level puts them."}, "search": ["the learned potential PET-MAD, with D3's dispersion, relaxed 32 placings, and has a work of separation of 0.16 J/m² for this one", "Pd₃P₂S₈ ends, before relaxing and in one cell of its face, in S, P at 1.9 Å, S₃ at 3.0 Å", "Ge₄As₂Te₇ ends, before relaxing and in one cell of its face, in Te, As at 1.5 Å"], "other_endings": [], "bonding": "shortest distance across 3.64 Å (Te–S, the film's atom first); contacts within 1.17 times their covalent radii and 0.7 Å of both atoms' shortest: none", "structure": {"cell_A": [[6.863, 0.0, 0.0], [-3.432, 5.944, 0.0], [0.0, 0.0, 60.48]], "symbols": "S P S S S Pd Pd Pd S S S P S S P S S S Pd Pd Pd S S S P S S P S S S Pd Pd Pd S S S P S Te As Te Ge Te Ge Te Ge Te Ge Te As Te Te As Te Ge Te Ge Te Ge Te Ge Te As Te Te As Te Ge Te Ge Te Ge Te Ge Te As Te", "substrate_atoms": 39, "positions_from_the_learned_potential_A": [[3.43, 1.98, 6.52], [3.43, 1.99, 8.42], [3.43, 3.82, 9.49], [1.84, 1.07, 9.49], [5.02, 1.07, 9.49], [-1.71, 2.98, 10.84], [1.71, 2.98, 10.84], [3.43, 0.0, 10.84], [0.0, 2.13, 12.19], [1.58, 4.88, 12.19], [-1.59, 4.88, 12.2], [-0.0, 3.96, 13.26], [3.43, 1.98, 13.78], [-0.0, 3.96, 15.16], [3.43, 1.98, 15.69], [3.43, 3.81, 16.74], [1.85, 1.07, 16.74], [5.02, 1.07, 16.74], [5.15, 2.97, 18.1], [1.72, 2.97, 18.1], [3.43, 0.0, 18.1], [-0.0, 2.13, 19.46], [1.59, 4.88, 19.46], [-1.59, 4.88, 19.46], [-0.0, 3.96, 20.52], [3.43, 1.98, 21.04], [-0.0, 3.96, 22.42], [3.43, 1.98, 22.95], [3.43, 3.81, 24.02], [1.85, 1.06, 24.01], [5.02, 1.06, 24.02], [5.14, 2.96, 25.37], [1.72, 2.96, 25.37], [3.43, 0.01, 25.37], [0.0, 2.11, 26.72], [1.59, 4.88, 26.73], [-1.6, 4.88, 26.73], [-0.0, 3.95, 27.74], [-0.0, 3.94, 29.66], [1.14, 5.9, 53.96], [3.43, 1.93, 52.33], [2.29, 3.92, 50.43], [4.58, 3.91, 48.69], [3.43, 1.94, 46.83], [2.29, 3.91, 45.03], [4.58, 3.92, 43.2], [3.43, 1.93, 41.36], [2.29, 3.92, 39.58], [1.15, 1.93, 37.71], [3.44, 1.94, 35.97], [2.32, 3.91, 34.05], [1.17, 5.94, 32.42], [1.14, 1.93, 53.96], [0.0, 3.91, 52.33], [-1.14, 5.9, 50.43], [1.14, 5.89, 48.69], [0.0, 3.92, 46.83], [-1.14, 5.89, 45.03], [1.14, 5.9, 43.2], [0.0, 3.91, 41.36], [-1.14, 5.9, 39.58], [4.58, 3.91, 37.71], [0.01, 3.92, 36.02], [-1.14, 5.91, 34.05], [1.17, 1.91, 32.43], [4.58, 3.92, 53.96], [3.43, 5.89, 52.33], [5.72, 1.94, 50.43], [1.14, 1.93, 48.69], [3.43, 5.9, 46.83], [5.72, 1.93, 45.03], [1.14, 1.94, 43.2], [3.43, 5.89, 41.36], [5.72, 1.94, 39.58], [1.15, 5.89, 37.71], [3.44, 5.9, 35.97], [5.72, 1.91, 34.05], [4.54, 3.92, 32.43]], "relaxed_positions_A": [[3.43, 1.98, 6.52], [3.43, 1.99, 8.42], [3.43, 3.82, 9.49], [1.84, 1.07, 9.49], [5.02, 1.07, 9.49], [-1.71, 2.98, 10.84], [1.71, 2.98, 10.84], [3.43, 0.0, 10.84], [0.0, 2.13, 12.19], [1.58, 4.88, 12.19], [-1.59, 4.88, 12.2], [0.0, 3.96, 13.26], [3.43, 1.98, 13.78], [0.0, 3.96, 15.16], [3.43, 1.98, 15.69], [3.43, 3.81, 16.74], [1.85, 1.07, 16.74], [5.02, 1.07, 16.74], [5.15, 2.97, 18.1], [1.72, 2.97, 18.1], [3.43, 0.0, 18.1], [0.0, 2.13, 19.46], [1.59, 4.88, 19.46], [-1.59, 4.88, 19.46], [0.0, 3.96, 20.52], [3.43, 1.98, 21.04], [0.0, 3.96, 22.42], [3.43, 1.98, 22.95], [3.43, 3.81, 24.01], [1.84, 1.06, 24.01], [5.02, 1.06, 24.01], [5.15, 2.97, 25.36], [1.72, 2.97, 25.36], [3.43, -0.0, 25.37], [0.0, 2.12, 26.73], [1.59, 4.88, 26.73], [-1.59, 4.88, 26.73], [0.0, 3.96, 27.78], [0.0, 3.95, 29.68], [1.15, 5.9, 54.0], [3.43, 1.93, 52.37], [2.29, 3.92, 50.47], [4.58, 3.91, 48.73], [3.43, 1.94, 46.87], [2.29, 3.91, 45.07], [4.58, 3.92, 43.24], [3.43, 1.93, 41.4], [2.29, 3.92, 39.62], [1.15, 1.94, 37.75], [3.44, 1.94, 35.99], [2.31, 3.92, 34.08], [1.17, 5.93, 32.5], [1.15, 1.94, 54.0], [0.0, 3.91, 52.37], [-1.14, 5.9, 50.47], [1.14, 5.9, 48.73], [0.0, 3.92, 46.87], [-1.14, 5.9, 45.07], [1.15, 5.9, 43.24], [0.0, 3.92, 41.4], [-1.14, 5.9, 39.62], [4.58, 3.92, 37.75], [0.0, 3.92, 36.05], [-1.14, 5.91, 34.07], [1.17, 1.92, 32.5], [4.58, 3.92, 54.0], [3.43, 5.89, 52.37], [5.72, 1.94, 50.47], [1.14, 1.93, 48.73], [3.43, 5.9, 46.87], [5.72, 1.93, 45.07], [1.15, 1.94, 43.24], [3.43, 5.9, 41.4], [5.72, 1.94, 39.62], [1.15, 5.9, 37.75], [3.44, 5.9, 35.99], [5.72, 1.92, 34.08], [4.55, 3.93, 32.5]], "largest_force_eV_per_A": 0.01}, "notes_on_the_results": {"warnings": ["Alone, the slab of Ge₄As₂Te₇ has states deep in its gap, as a face that isn't fully reconstructed does. Its bare levels, the dipole and the work may therefore be far from a real surface's, and so may the line-up where the crystals hardly bond.", "Spin–orbit coupling may close or invert Ge₄As₂Te₇'s gap, so its edges may be out by a few tenths of an eV.", "The comparison with measurements had no search of the whole zone, and took every spin–orbit shift from r²SCAN, so it doesn't test how the edges of Ge₄As₂Te₇ are found here."]}, "run_times": ["structure search with the learned potential PET-MAD and D3 (78 atoms): 137 s on 16 vCPUs (Intel Xeon).", "r²SCAN+rVV10 potentials and edges of a bulk crystal in our DFT code, 2 runs (13 atoms): 8 to 12 s each on 16 vCPUs (AMD EPYC, Intel Xeon).", "HSE06 band edges of a bulk crystal in our DFT code, 2 runs (13 atoms): 12 to 43 s each on 16 vCPUs (AMD EPYC).", "r²SCAN+rVV10 relaxation of a slab in our DFT code, 3 runs (39 to 78 atoms): 140 to 439 s each on 16 vCPUs (Intel Xeon).", "r²SCAN+rVV10 single point of a slab in our DFT code, 3 runs (39 to 78 atoms): 45 to 169 s each on 16 vCPUs (Intel Xeon).", "HSE06 band edges of Pd₃P₂S₈, at listed points and over the zone, in our DFT code (13 atoms): 45 s on 16 vCPUs (Intel Xeon).", "HSE06 band edges of Ge₄As₂Te₇, at listed points and over the zone, in our DFT code (13 atoms): 103 s on 16 vCPUs (AMD EPYC).", "HSE06 band edges of Ge₄As₂Te₇ over the zone, without and with spin–orbit coupling, each started from r²SCAN, in our DFT code (13 atoms): 436 s on 16 vCPUs (Intel Xeon)."]}